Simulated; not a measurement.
{"series": "Paramagnetic pairs with La on a site of Zr in monoclinic ZrO₂, at the charge 0", "what_changes": "its partner (a small v is a vacancy)", "about": "These values are gathered from the members' own records, and the series may have further members that aren't given here. A pair of members is compared in the methods that have both. The methods disagree on it if two put it in opposite orders, each by more than any stated margin, and it's otherwise too close to tell if one is within that margin. Signs are counted likewise. A percentage is null where the mean size is within the margin. Agreement between methods doesn't show that they're right.", "quantities": [{"quantity": "the principal hyperfine coupling of ¹⁷O, for the shell and along the axis where it's largest in HSE06, in MHz", "methods_and_checks": ["These are calculated by DFT in VASP, in HSE06, a dielectric-dependent PBE0, r²SCAN and PBEsol, all at HSE06's static structure, with no spin–orbit coupling. Even in the hybrids, a small isotropic part can be off by tens of per cent or more for that reason, as each record's tests on radicals show. Each cell has one k-point. For the same spin density a coupling goes as 1/S. Against measured couplings, HSE06's median error in size was 7% for nuclei other than transition-metal guests' own, which passed our check, and 39% for those, which missed it: d³ and d⁵ ions were too small, and the d⁷ and d⁸ ions of Co, Ni and Cu too large."], "members": [{"member": "C_O, S = 1/2", "note": "on site 1 of O's 2 kinds (4 Zr at a mean 2.21 Å in the crystal); a small coupling of Zr is rough", "HSE06": -90.5, "DD-PBE0": -88.0, "r²SCAN": -98.7, "PBEsol": -74.7}, {"member": "Ge_Zr, S = 1/2", "note": "a small coupling of Zr is rough; perhaps not the lowest state", "HSE06": -247.0, "DD-PBE0": -239.0, "r²SCAN": -263.0, "PBEsol": -194.0}, {"member": "Hf_Zr, S = 1/2", "note": "a small coupling of Zr is rough; perhaps not the lowest state", "HSE06": -227.0, "DD-PBE0": -220.0, "r²SCAN": -238.0, "PBEsol": -180.0}, {"member": "Si_Zr, S = 1/2", "note": "a small coupling of Zr is rough; perhaps not the lowest state", "HSE06": -286.0, "DD-PBE0": -277.0, "r²SCAN": -313.0, "PBEsol": -223.0}, {"member": "Ti_Zr, S = 1/2", "note": "a small coupling of Zr is rough; perhaps not the lowest state", "HSE06": -267.0, "DD-PBE0": -257.0, "r²SCAN": -284.0, "PBEsol": -203.0}, {"member": "v_O, S = 1/2", "note": "on site 2 of O's 2 kinds (3 Zr at a mean 2.09 Å in the crystal); a small coupling of Zr is rough; the PAW file's error in its metal's a is large", "HSE06": -21.8, "DD-PBE0": -22.0, "r²SCAN": -23.2, "PBEsol": -22.6}], "agreement": {"margin": 1.0, "all methods": {"on_each_member's_sign": {"agree": 6, "disagree": 0}, "on_each_pair's_order": {"agree": 15, "disagree": 0}}, "DD-PBE0 against HSE06": {"on_each_member's_sign": {"agree": 6, "disagree": 0}, "on_each_pair's_order": {"agree": 15, "disagree": 0}, "mean_difference": 6.05, "mean_absolute_difference_as_percent_of_the_mean_size": 3.2, "mean_absolute_difference_in_changes_between_members_as_percent_of_their_mean_size": 3.8}, "r²SCAN against HSE06": {"on_each_member's_sign": {"agree": 6, "disagree": 0}, "on_each_pair's_order": {"agree": 15, "disagree": 0}, "mean_difference": -13.4, "mean_absolute_difference_as_percent_of_the_mean_size": 7.1, "mean_absolute_difference_in_changes_between_members_as_percent_of_their_mean_size": 8.5}, "PBEsol against HSE06": {"on_each_member's_sign": {"agree": 6, "disagree": 0}, "on_each_pair's_order": {"agree": 15, "disagree": 0}, "mean_difference": 40.3, "mean_absolute_difference_as_percent_of_the_mean_size": 21.4, "mean_absolute_difference_in_changes_between_members_as_percent_of_their_mean_size": 25.2}}}, {"quantity": "the principal hyperfine coupling of ⁹¹Zr, for the shell and along the axis where it's largest in HSE06, in MHz", "methods_and_checks": ["These are calculated by DFT in VASP, in HSE06, a dielectric-dependent PBE0, r²SCAN and PBEsol, all at HSE06's static structure, with no spin–orbit coupling. Even in the hybrids, a small isotropic part can be off by tens of per cent or more for that reason, as each record's tests on radicals show. Each cell has one k-point. For the same spin density a coupling goes as 1/S. Against measured couplings, HSE06's median error in size was 7% for nuclei other than transition-metal guests' own, which passed our check, and 39% for those, which missed it: d³ and d⁵ ions were too small, and the d⁷ and d⁸ ions of Co, Ni and Cu too large."], "members": [{"member": "C_O, S = 1/2", "note": "on site 1 of O's 2 kinds (4 Zr at a mean 2.21 Å in the crystal); a small coupling of Zr is rough", "HSE06": -73.7, "DD-PBE0": -71.9, "r²SCAN": -69.7, "PBEsol": -65.6}, {"member": "Ge_Zr, S = 1/2", "note": "a small coupling of Zr is rough; perhaps not the lowest state", "HSE06": 14.9, "DD-PBE0": 13.6, "r²SCAN": 12.6, "PBEsol": 10.1}, {"member": "Hf_Zr, S = 1/2", "note": "a small coupling of Zr is rough; perhaps not the lowest state", "HSE06": 17.3, "DD-PBE0": 15.2, "r²SCAN": 13.4, "PBEsol": 13.1}, {"member": "Si_Zr, S = 1/2", "note": "a small coupling of Zr is rough; perhaps not the lowest state", "HSE06": 11.2, "DD-PBE0": 10.7, "r²SCAN": 10.2, "PBEsol": 8.76}, {"member": "Ti_Zr, S = 1/2", "note": "a small coupling of Zr is rough; perhaps not the lowest state", "HSE06": 14.0, "DD-PBE0": 12.7, "r²SCAN": 11.9, "PBEsol": 10.0}, {"member": "v_O, S = 1/2", "note": "on site 2 of O's 2 kinds (3 Zr at a mean 2.09 Å in the crystal); a small coupling of Zr is rough; the PAW file's error in its metal's a is large", "HSE06": -110.0, "DD-PBE0": -108.0, "r²SCAN": -106.0, "PBEsol": -111.0}], "agreement": {"margin": 1.0, "all methods": {"on_each_member's_sign": {"agree": 6, "disagree": 0}, "on_each_pair's_order": {"agree": 13, "disagree": 0, "too_close_to_tell": 2}}, "DD-PBE0 against HSE06": {"on_each_member's_sign": {"agree": 6, "disagree": 0}, "on_each_pair's_order": {"agree": 14, "disagree": 0, "too_close_to_tell": 1}, "mean_difference": -0.233, "mean_absolute_difference_as_percent_of_the_mean_size": 3.7, "mean_absolute_difference_in_changes_between_members_as_percent_of_their_mean_size": 3.4}, "r²SCAN against HSE06": {"on_each_member's_sign": {"agree": 6, "disagree": 0}, "on_each_pair's_order": {"agree": 13, "disagree": 0, "too_close_to_tell": 2}, "mean_difference": -0.217, "mean_absolute_difference_as_percent_of_the_mean_size": 7.2, "mean_absolute_difference_in_changes_between_members_as_percent_of_their_mean_size": 6.6}, "PBEsol against HSE06": {"on_each_member's_sign": {"agree": 6, "disagree": 0}, "on_each_pair's_order": {"agree": 14, "disagree": 0, "too_close_to_tell": 1}, "mean_difference": -1.39, "mean_absolute_difference_as_percent_of_the_mean_size": 10.2, "mean_absolute_difference_in_changes_between_members_as_percent_of_their_mean_size": 8.4}}}]}